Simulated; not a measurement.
{"series": "Local modes of Li_Ga in wurtzite GaN, by charge", "what_changes": "the charge", "about": "These values are gathered from the members' own records, and the series may have further members that aren't given here. A pair of members is compared in the methods that have both. The methods disagree on it if two put it in opposite orders, each by more than any stated margin, and it's otherwise too close to tell if one is within that margin. Signs are counted likewise. A percentage is null where the mean size is within the margin. Agreement between methods doesn't show that they're right.", "quantities": [{"quantity": "the harmonic wavenumber of the highest local vibrational mode of the defect's light atoms and their neighbours, in cm⁻¹", "methods_and_checks": ["Plane-wave PAW DFT in VASP, by finite displacements, in cells of 64 to 224 sites. Each method relaxes the defect itself, on one fixed lattice. A mode counts as local only outside the host's phonon bands, so a defect with none may still vibrate faster than one whose mode lies in a gap between them. Another method's value is for the mode that is highest in r²SCAN, though it may not be that method's own highest. It's r²SCAN's value times their ratio, which may be from a smaller cell or fewer k-points. A small v is a vacancy. For modes of heavier atoms, r²SCAN passed a check against 45 measured lines in semiconductors, with none in an oxide. It found no mode for one. Its harmonic values of the rest were 2.0% off on average and 9% at worst, and its changes between defects in one host were 8% off, with the right sign in 269 of the 270 that were over 3%. HSE06 was about 2% off, and PBEsol and RPBE 3 to 4% too low."], "members": [{"member": "-2", "note": "In r²SCAN it lies 2% above the host's phonon bands, but so near them that the longest longitudinal optical waves, which the cell lacks, may reach it. It's mostly a motion of the atoms about the light ones.", "r²SCAN": 759.0, "HSE06": 763.0, "PBEsol": 734.0, "RPBE": 738.0}, {"member": "0", "note": "In r²SCAN it lies in the gap between the host's phonon bands, from 342 to 538 cm⁻¹. The light atom with the largest share is Li (13%), which is nearest to N at 1.95 Å and N at 1.99 Å.", "r²SCAN": 486.0, "PBEsol": 461.0, "RPBE": 490.0}], "agreement": {"margin": 10.0, "all methods": {"on_each_member's_sign": {"agree": 2, "disagree": 0}, "on_each_pair's_order": {"agree": 1, "disagree": 0}}, "PBEsol against r²SCAN": {"on_each_member's_sign": {"agree": 2, "disagree": 0}, "on_each_pair's_order": {"agree": 1, "disagree": 0}, "mean_difference": -25.0, "mean_absolute_difference_as_percent_of_the_mean_size": 4.0, "mean_absolute_difference_in_changes_between_members_as_percent_of_their_mean_size": 0.0}, "RPBE against r²SCAN": {"on_each_member's_sign": {"agree": 2, "disagree": 0}, "on_each_pair's_order": {"agree": 1, "disagree": 0}, "mean_difference": -8.5, "mean_absolute_difference_as_percent_of_the_mean_size": 2.0, "mean_absolute_difference_in_changes_between_members_as_percent_of_their_mean_size": 9.2}}}]}